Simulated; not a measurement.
{"material": "Imm2 SrSi₆N₈(010) on P4₂/mmc PtS(112)", "family": "junctions of semiconductors and insulators", "design": {"substrate": "PtS", "film": "SrSi6N8", "fit": 1}, "method": "One abrupt interface between two stoichiometric slabs in vacuum, at 0 K, with the film strained to the substrate. Indices are on the axes of each space group's standard setting. Each crystal was relaxed beforehand in r²SCAN+rVV10 in VASP. The learned potential PET-MAD ranked its faces and endings, and with D3 chose the arrangement, and but for magnetic metals and some other magnets set the film's thinning and inner displacements and each slab's far face, which DFT holds as they are. r²SCAN+rVV10 in our DFT code (PAW, 480 eV, dipole correction) relaxed up to 6 Å on each side of the interface, and the same atoms of each slab alone, for up to three pairs of endings. The values are those of the pair with the highest work of separation less the cost of its two cuts, which is the potential's less what the bare slabs gain in DFT. Band edges are those of the unstrained bulk crystals in HSE06, plus any spin–orbit shift from r²SCAN in VASP, lined up by the atoms' potentials in each slab's middle, and followed to the interface along any field there.", "check_against_measurements": {"summary": "The valence offsets were compared with published measurements on 103 pairs, whatever face was measured, and the conduction offsets on 40, many of them derived from measured gaps. They were 0.91 and 0.93 eV off (root mean square). Half of the valence offsets were within 0.38 eV, but 19 missed by over 1 eV, and the worst by 3.9 eV. Sorted afterwards, those with a face that is said to be made neutral by a partly filled plane, or with a warning of a field, did no better than predicting no change, and those with a gap of over 6 eV were about 1.2 eV off. The work and the dipole are unchecked. About a fifth of the library was added after this comparison: most of its magnets, ordered alloys and semimetals, every crystal of over 24 atoms, and those with Pr, Nd or a noble gas.", "properties": {"valence offset": {"bar": "missed, with a mean error in a change of 0.92 eV, against a bar of 0.35 and 1.76 for predicting no change", "least_change_taken_as_resolved": "0.95 eV"}, "conduction offset": {"bar": "missed, with a mean error in a change of 0.70 eV, against a bar of 0.35 and 1.42 for predicting no change", "least_change_taken_as_resolved": "0.95 eV"}}}, "known_limit": "Our DFT code often warns that a k-mesh, which is shifted off Γ, lacks the crystal's symmetry. For 107 bulk crystals with that warning, the HSE06 gaps were within 0.1 eV of VASP's. Its effect on the slabs is untested.", "warnings": ["Nothing tests how far the two crystals would react in time, or whether this interface could be grown. Other faces, endings or oxygen contents can give very different values."], "substrate": {"formula": "PtS", "space_group": "P4_2/mmc", "lattice_lengths_A": [3.476, 3.476, 6.121], "face": "(112)", "cells_in_the_ending": 1, "outer_planes_before_relaxing": "Pt₂S₂, Pt₂S₂ at 1.9 Å", "on_the_relaxed_bare_face": "each element's outermost atom lies at a depth of 0.0 Å for S and 0.3 Å for Pt", "hse06_gap_eV": 1.57, "r2scan_rvv10_gap_without_spin_orbit_coupling_eV": 0.8, "spin_orbit_coupling_included": true, "bare_ionisation_energy_eV": 6.02, "bare_electron_affinity_eV": 4.45}, "film": {"formula": "SrSi6N8", "space_group": "Imm2", "lattice_lengths_A": [7.863, 9.268, 4.807], "face": "(010)", "cells_in_the_ending": 1, "outer_planes_before_relaxing": "N₃, Si₂ at 0.3 Å, Si at 0.7 Å, SrN₂ at 1.8 Å", "on_the_relaxed_bare_face": "each element's outermost atom lies at a depth of 0.0 Å for N, 0.4 Å for Si and 1.6 Å for Sr", "note": "The lattice lengths are the unstrained crystal's, and the bare levels the strained film's.", "hse06_gap_eV": 4.44, "r2scan_rvv10_gap_without_spin_orbit_coupling_eV": 3.67, "spin_orbit_coupling_included": true, "bare_ionisation_energy_eV": 6.73, "bare_electron_affinity_eV": 2.29}, "fit": "1 cell of SrSi₆N₈(010) on 1 of PtS(112), with [001] along [1-10], in 38.6 Å² and 108 atoms; the film is strained by +2.3% and −0.1% in the plane and −0.3% along its normal", "values": {"valence_offset_eV": -0.92, "conduction_offset_eV": 1.95, "work_of_separation_J_per_m2": 1.81, "shortest_distance_across_A": 1.71, "interface_dipole_eV": -0.21, "alignment": "straddling (type I), with the lower conduction edge in PtS and the higher valence edge in PtS"}, "standard_errors": {}, "definitions": {"valence_offset_eV": "The film's valence edge less the substrate's.", "conduction_offset_eV": "The film's conduction edge less the substrate's.", "work_of_separation_J_per_m2": "The energy to part the interface into two relaxed slabs, with the film still strained.", "shortest_distance_across_A": "The shortest distance between an atom of the substrate and one of the film.", "interface_dipole_eV": "How far joining raises the film's levels against the substrate's, from where a common vacuum level puts them."}, "search": ["the learned potential PET-MAD, with D3's dispersion, relaxed 32 placings, and has a work of separation of 1.92 J/m² for this one", "PtS ends, before relaxing and in one cell of its face, in Pt₂S₂, Pt₂S₂ at 1.9 Å", "SrSi₆N₈ ends, before relaxing and in one cell of its face, in N₃, Si₂ at 0.3 Å, Si at 0.7 Å, SrN₂ at 1.8 Å"], "other_endings": [], "bonding": "shortest distance across 1.71 Å (N–S, the film's atom first); contacts within 1.17 times their covalent radii and 0.7 Å of both atoms' shortest: N–S 2.6 per nm² at 1.71 Å, N–Pt 2.6 per nm² at 2.18 Å, Si–S 2.6 per nm² at 2.29 Å, Si–Pt 5.2 per nm² at 2.42–2.77 Å", "structure": {"cell_A": [[4.916, 0.0, 0.0], [0.0, 7.851, 0.0], [0.0, 0.0, 53.76]], "symbols": "Pt Pt S S Pt Pt S S Pt Pt S S Pt Pt S S Pt Pt S S Pt Pt S S Pt Pt S S Pt Pt S S Pt Pt S S Pt Pt S S Pt Pt S S Pt Pt S S N N N Si Si Si Sr N N Si Si Si N N N N N N Si Si Si Sr N N Si Si Si N N N N N N Si Si Si Sr N N Si Si Si N N N N N N Si Si Si Sr N N Si Si Si N N N", "substrate_atoms": 48, "positions_from_the_learned_potential_A": [[1.02, 1.76, 7.3], [1.43, 5.69, 7.3], [0.08, 3.81, 6.99], [2.36, 7.74, 7.0], [3.74, 0.46, 8.78], [3.63, 4.39, 8.78], [2.49, 2.39, 8.88], [4.88, 6.31, 8.88], [1.19, 6.75, 10.79], [1.26, 2.82, 10.79], [0.01, 0.88, 10.76], [2.45, 4.8, 10.76], [3.69, 5.23, 12.66], [3.69, 1.31, 12.66], [2.46, 7.2, 12.66], [4.92, 3.27, 12.66], [1.23, 3.69, 14.58], [1.23, 7.62, 14.58], [0.0, 5.66, 14.58], [2.46, 1.73, 14.58], [3.69, 2.15, 16.5], [3.69, 6.08, 16.5], [2.46, 4.12, 16.5], [0.0, 0.19, 16.5], [1.23, 0.62, 18.41], [1.23, 4.54, 18.41], [4.92, 2.58, 18.41], [2.46, 6.5, 18.41], [3.69, 6.93, 20.33], [3.69, 3.0, 20.33], [2.46, 1.04, 20.33], [4.92, 4.96, 20.33], [1.23, 5.39, 22.25], [1.23, 1.46, 22.25], [0.0, 7.35, 22.25], [2.46, 3.42, 22.25], [3.68, 3.85, 24.16], [3.66, 7.78, 24.13], [2.45, 5.81, 24.17], [4.91, 1.89, 24.15], [1.14, 2.29, 26.12], [1.23, 6.19, 26.12], [4.83, 4.26, 26.12], [2.45, 0.38, 26.02], [3.96, 0.97, 27.67], [3.21, 4.95, 27.96], [2.44, 2.79, 28.04], [4.7, 6.67, 27.82], [2.58, 2.36, 46.77], [2.57, 5.36, 46.77], [0.13, 3.86, 46.73], [4.14, 2.46, 46.31], [4.14, 5.26, 46.31], [1.85, 3.86, 46.32], [2.0, 7.79, 45.18], [4.75, 6.18, 45.08], [4.75, 1.54, 45.08], [1.9, 3.86, 43.92], [4.41, 5.46, 43.57], [4.41, 2.26, 43.57], [0.22, 3.86, 43.38], [2.69, 5.28, 43.26], [2.69, 2.43, 43.26], [0.23, 6.36, 42.29], [0.24, 1.35, 42.29], [2.7, 7.78, 42.2], [1.96, 6.2, 41.96], [1.96, 1.51, 41.96], [4.37, 7.78, 41.65], [4.41, 3.86, 40.47], [2.28, 2.18, 40.47], [2.28, 5.53, 40.47], [4.37, 7.78, 39.29], [1.95, 1.52, 38.98], [1.95, 6.2, 38.98], [2.69, 7.78, 38.75], [0.23, 1.35, 38.64], [0.23, 6.36, 38.64], [2.69, 2.43, 37.68], [2.69, 5.28, 37.68], [0.24, 3.86, 37.57], [4.41, 2.27, 37.35], [4.41, 5.44, 37.35], [1.91, 3.86, 37.03], [1.95, 7.78, 35.85], [4.74, 6.11, 35.85], [4.74, 1.6, 35.85], [1.91, 3.86, 34.67], [4.41, 5.43, 34.37], [4.41, 2.28, 34.37], [0.24, 3.85, 34.14], [2.69, 5.27, 34.02], [2.69, 2.44, 34.02], [0.24, 6.35, 33.09], [0.24, 1.35, 33.1], [2.68, 7.78, 32.96], [1.95, 6.18, 32.71], [1.95, 1.53, 32.73], [4.38, 7.77, 32.51], [4.35, 3.83, 31.12], [2.21, 2.27, 31.24], [2.24, 5.48, 31.22], [4.34, 0.05, 30.22], [1.8, 1.51, 29.81], [2.04, 6.18, 29.7], [2.65, 7.83, 29.76], [0.11, 1.46, 29.52], [0.3, 6.53, 29.43]], "relaxed_positions_A": [[1.02, 1.76, 7.3], [1.43, 5.69, 7.3], [0.08, 3.81, 6.99], [2.36, 7.74, 7.0], [3.74, 0.46, 8.78], [3.63, 4.39, 8.78], [2.49, 2.39, 8.88], [4.88, 6.31, 8.88], [1.19, 6.75, 10.79], [1.26, 2.82, 10.79], [0.01, 0.88, 10.76], [2.45, 4.8, 10.76], [3.69, 5.23, 12.66], [3.69, 1.31, 12.66], [2.46, 7.2, 12.66], [4.92, 3.27, 12.66], [1.23, 3.69, 14.58], [1.23, 7.62, 14.58], [0.0, 5.66, 14.58], [2.46, 1.73, 14.58], [3.69, 2.15, 16.5], [3.69, 6.08, 16.5], [2.46, 4.12, 16.5], [0.0, 0.19, 16.5], [1.23, 0.62, 18.41], [1.23, 4.54, 18.41], [4.92, 2.58, 18.41], [2.46, 6.5, 18.41], [3.69, 6.93, 20.33], [3.69, 3.0, 20.33], [2.46, 1.04, 20.33], [4.92, 4.96, 20.33], [1.23, 5.39, 22.25], [1.23, 1.46, 22.25], [0.0, 7.35, 22.25], [2.46, 3.42, 22.25], [3.71, 3.87, 24.14], [3.64, 7.8, 24.13], [2.44, 5.82, 24.17], [4.92, 1.9, 24.16], [1.19, 2.31, 26.11], [1.22, 6.18, 26.13], [4.83, 4.25, 26.12], [2.47, 0.39, 26.04], [4.0, 0.98, 27.66], [3.18, 4.97, 27.97], [2.45, 2.78, 28.06], [4.68, 6.68, 27.82], [2.57, 2.36, 46.82], [2.56, 5.36, 46.82], [0.13, 3.86, 46.78], [4.13, 2.46, 46.36], [4.13, 5.26, 46.35], [1.84, 3.86, 46.36], [1.99, 7.79, 45.23], [4.74, 6.18, 45.13], [4.74, 1.54, 45.13], [1.89, 3.86, 43.97], [4.4, 5.46, 43.62], [4.4, 2.26, 43.62], [0.21, 3.86, 43.42], [2.68, 5.28, 43.3], [2.68, 2.44, 43.31], [0.22, 6.36, 42.34], [0.23, 1.35, 42.34], [2.69, 7.78, 42.24], [1.95, 6.2, 42.01], [1.95, 1.51, 42.01], [4.36, 7.78, 41.7], [4.4, 3.86, 40.52], [2.27, 2.18, 40.52], [2.27, 5.53, 40.52], [4.36, 7.78, 39.34], [1.94, 1.52, 39.02], [1.94, 6.2, 39.02], [2.68, 7.78, 38.79], [0.22, 1.35, 38.69], [0.22, 6.36, 38.69], [2.68, 2.44, 37.73], [2.68, 5.28, 37.73], [0.23, 3.86, 37.62], [4.4, 2.27, 37.39], [4.4, 5.44, 37.39], [1.9, 3.86, 37.08], [1.94, 7.78, 35.9], [4.73, 6.11, 35.9], [4.73, 1.6, 35.9], [1.9, 3.86, 34.72], [4.4, 5.43, 34.41], [4.4, 2.28, 34.41], [0.23, 3.86, 34.18], [2.68, 5.27, 34.05], [2.68, 2.44, 34.07], [0.23, 6.35, 33.13], [0.23, 1.35, 33.14], [2.68, 7.78, 32.99], [1.94, 6.18, 32.74], [1.94, 1.54, 32.76], [4.37, 7.78, 32.54], [4.37, 3.83, 31.15], [2.2, 2.28, 31.27], [2.21, 5.47, 31.24], [4.33, 0.04, 30.24], [1.79, 1.51, 29.84], [2.02, 6.18, 29.73], [2.64, 7.82, 29.8], [0.1, 1.45, 29.53], [0.28, 6.52, 29.44]], "largest_force_eV_per_A": 0.017}, "run_times": ["structure search with the learned potential PET-MAD and D3 (108 atoms): 259 s on 16 vCPUs (AMD EPYC).", "r²SCAN+rVV10 potentials and edges of a bulk crystal in our DFT code, 2 runs (4 to 15 atoms): 8 to 15 s each on 16 vCPUs (Intel Xeon).", "HSE06 band edges of a bulk crystal in our DFT code, 2 runs (4 to 15 atoms): 8 to 12 s each on 16 vCPUs (AMD EPYC, Intel Xeon).", "r²SCAN+rVV10 relaxation of a slab in our DFT code, 3 runs (48 to 108 atoms): 85 to 341 s each on 16 vCPUs (AMD EPYC, Intel Xeon).", "r²SCAN+rVV10 single point of a slab in our DFT code, 3 runs (48 to 108 atoms): 27 to 415 s each on 16 vCPUs (Intel Xeon)."]}